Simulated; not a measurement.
{"formula": "LaPdSbO6", "space_group": "P-31c", "property": "effective masses", "method": {"name": "r²SCAN without spin–orbit coupling or phonons, as the bare bands' conductivity masses, averaged over each edge's carriers at 300 K", "program": "The DFT code and BoltzTraP2 26.3.1"}, "notes": ["A carrier's mass is the harmonic mean over directions.", "The distance to the next band is the least at one k-point, among the states within 0.1 eV of the edge.", "Coordinates of k are in the reciprocal axes of the conventional cell.", "The remaining notes are on the crystal's structure and ground state.", "In our tests on compounds of Rh, Ir, Pd, Pt or Au with oxygen or a halogen, the gap in r²SCAN was typically 30 to 50% narrower than HSE06's, which may itself be too wide."], "caution": "Some of these results are doubtful; see the notes after them.", "values": {"electron_mass_mₑ": 3.2, "electron_masses_by_direction_mₑ": {"in the ab plane": 2.9, "along c": 4.0}, "electron_density_of_states_mass_mₑ": 9.1, "effective_density_of_conduction_states_at_300_K_per_cm3": 6.9e+20, "conduction_bottom_at": "near k = (0.54, −0.25, 0.42)", "distance_to_the_next_conduction_band_eV": 0.0, "hole_mass_mₑ": 5.4, "hole_masses_by_direction_mₑ": {"in the ab plane": 7.0, "along c": 3.7}, "hole_density_of_states_mass_mₑ": 16, "effective_density_of_valence_states_at_300_K_per_cm3": 1.6e+21, "valence_top_at": "near k = (0.54, −0.25, 0.42)", "distance_to_the_next_valence_band_eV": 0.0}, "structure": {"cell": {"a": 5.232, "c": 10.473}, "sites": [["La", "2b", 0, 0, 0], ["Pd", "2c", "1/3", "2/3", 0.25], ["Sb", "2d", "2/3", "1/3", 0.25], ["O", "12i", 0.0012, 0.3673, 0.6446]], "relaxed_in": "r²SCAN", "starting_structure": "a guess, made by putting other elements into another crystal's structure, and relaxing or resizing it with learned potentials"}, "ground_state": {"method": "r²SCAN", "program": "dft", "energy_above_hull_meV_per_atom": 0, "magnetic_order": "none"}, "notes_on_the_results": {"on_the_method": {"known_error": "We have no test on bands as narrow as its electrons' and holes', whose masses depend strongly on the functional, and whose real carriers often hop as small polarons."}}, "run_times": {"this_property": ["r²SCAN single point with band energies, 2 runs (18 atoms, 48 k-points): 10 s (bands at 2 k-points) and 18 s (bands at 35 k-points) on 4 vCPUs (AMD EPYC).", "r²SCAN single point with band energies, 4 runs (18 atoms, 48 k-points): from 16 s (bands at 204 k-points) to 26 s (bands at 259 k-points) on 16 vCPUs (AMD EPYC), summing to 86 s.", "BoltzTraP2, band interpolation and Boltzmann transport (18 atoms, 10 bands, 466 irreducible k-points): 8 s on 4 vCPUs (AMD EPYC).", "Together these used 25 vCPU-minutes."]}}